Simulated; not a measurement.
{"series": "Diffusion of C as an interstitial along grain boundaries of CuAl2 (θ phase)", "what_changes": "the boundary", "about": "These values are gathered from the members' own records, and the series may have further members that aren't given here. A pair of members is compared in the methods that have both. The methods disagree on it if two put it in opposite orders, each by more than any stated margin, and it's otherwise too close to tell if one is within that margin. Signs are counted likewise. A percentage is null where the mean size is within the margin. Agreement between methods doesn't show that they're right.", "quantities": [{"quantity": "migration barrier in the easiest direction, in eV", "methods_and_checks": ["r²SCAN forms and saddles in the DFT code, from a learned potential's search, with the other methods as single points on those structures, scaled to their own lattices. They're at 0 K, with one defect in a small periodic cell. Each migration barrier counts from the lowest state in its own cell, so a boundary that binds the mover can have a higher one than the crystal and still carry more. A migration barrier leaves out the cost of forming the defect. Antisites weren't sought beside a guest, while one of the host's own defects stands for any small group that was found with that atom less or more. Too few measurements could be compared to pass or fail our migration barriers in conducting compounds. The mean error of r²SCAN was 1.56 eV for 3 loosely measured activation energies of guests in films of TiN (205% of their size, with all of ours too high). Such measurements disagree widely, and a film may have open gaps between its grains."], "members": [{"member": "(101)[010] symmetric tilt boundary", "r²SCAN": 2.01, "PBEsol": 1.84, "RPBE": 1.85}, {"member": "(112)[1-10] symmetric tilt boundary", "note": "For C as an interstitial, at the boundary: its lowest form also has Cu of the clean cell over 0.7 Å from any site, as when the guest pushes an atom aside or takes its place. The relaxed hops of its routes don't pass that form, so its barriers assume equilibrium between the forms, and leaving it may take more.", "r²SCAN": 1.54, "PBEsol": 1.37, "RPBE": 1.38}, {"member": "Σ5 (310)[001] symmetric tilt boundary", "note": "For C as an interstitial, at the boundary: its lowest form also has Al of the clean cell over 0.7 Å from any site, as when the guest pushes an atom aside or takes its place.", "PBEsol": 0.5, "RPBE": 0.53}, {"member": "(211) twin boundary", "r²SCAN": 0.99, "PBEsol": 0.95, "RPBE": 0.75}]}, {"quantity": "segregation energy of the lowest state, in eV (negative where it's bound)", "methods_and_checks": ["r²SCAN forms and saddles in the DFT code, from a learned potential's search, with the other methods as single points on those structures, scaled to their own lattices. They're at 0 K, with one defect in a small periodic cell. Each migration barrier counts from the lowest state in its own cell, so a boundary that binds the mover can have a higher one than the crystal and still carry more. A migration barrier leaves out the cost of forming the defect. Antisites weren't sought beside a guest, while one of the host's own defects stands for any small group that was found with that atom less or more. Too few measurements could be compared to pass or fail our migration barriers in conducting compounds. The mean error of r²SCAN was 1.56 eV for 3 loosely measured activation energies of guests in films of TiN (205% of their size, with all of ours too high). Such measurements disagree widely, and a film may have open gaps between its grains."], "members": [{"member": "(101)[010] symmetric tilt boundary"}, {"member": "(112)[1-10] symmetric tilt boundary", "note": "For C as an interstitial, at the boundary: its lowest form also has Cu of the clean cell over 0.7 Å from any site, as when the guest pushes an atom aside or takes its place. The relaxed hops of its routes don't pass that form, so its barriers assume equilibrium between the forms, and leaving it may take more. ", "r²SCAN": -0.29, "PBEsol": -0.31, "RPBE": -0.28}, {"member": "Σ5 (310)[001] symmetric tilt boundary", "note": "For C as an interstitial, at the boundary: its lowest form also has Al of the clean cell over 0.7 Å from any site, as when the guest pushes an atom aside or takes its place. ", "r²SCAN": -0.29, "PBEsol": -0.28, "RPBE": -0.23}, {"member": "(211) twin boundary", "r²SCAN": -0.2, "PBEsol": -0.31, "RPBE": -0.14}]}, {"quantity": "migration barrier in the easiest direction less the perfect crystal's, in eV", "methods_and_checks": ["r²SCAN forms and saddles in the DFT code, from a learned potential's search, with the other methods as single points on those structures, scaled to their own lattices. They're at 0 K, with one defect in a small periodic cell. Each migration barrier counts from the lowest state in its own cell, so a boundary that binds the mover can have a higher one than the crystal and still carry more. A migration barrier leaves out the cost of forming the defect. Antisites weren't sought beside a guest, while one of the host's own defects stands for any small group that was found with that atom less or more. Too few measurements could be compared to pass or fail our migration barriers in conducting compounds. The mean error of r²SCAN was 1.56 eV for 3 loosely measured activation energies of guests in films of TiN (205% of their size, with all of ours too high). Such measurements disagree widely, and a film may have open gaps between its grains."], "members": [{"member": "(101)[010] symmetric tilt boundary", "r²SCAN": 1.16, "PBEsol": 1.12, "RPBE": 1.08}, {"member": "(112)[1-10] symmetric tilt boundary", "note": "For C as an interstitial, at the boundary: its lowest form also has Cu of the clean cell over 0.7 Å from any site, as when the guest pushes an atom aside or takes its place. The relaxed hops of its routes don't pass that form, so its barriers assume equilibrium between the forms, and leaving it may take more. ", "r²SCAN": 0.69, "PBEsol": 0.66}, {"member": "Σ5 (310)[001] symmetric tilt boundary", "note": "For C as an interstitial, at the boundary: its lowest form also has Al of the clean cell over 0.7 Å from any site, as when the guest pushes an atom aside or takes its place. ", "r²SCAN": -0.23, "PBEsol": -0.22, "RPBE": -0.24}, {"member": "(211) twin boundary", "r²SCAN": 0.14, "PBEsol": 0.23, "RPBE": -0.03}]}, {"quantity": "activation energy of that mover's dilute flux in the easiest direction less the perfect crystal's, in eV (with the segregation energy counted)", "methods_and_checks": ["r²SCAN forms and saddles in the DFT code, from a learned potential's search, with the other methods as single points on those structures, scaled to their own lattices. They're at 0 K, with one defect in a small periodic cell. Each migration barrier counts from the lowest state in its own cell, so a boundary that binds the mover can have a higher one than the crystal and still carry more. A migration barrier leaves out the cost of forming the defect. Antisites weren't sought beside a guest, while one of the host's own defects stands for any small group that was found with that atom less or more. Too few measurements could be compared to pass or fail our migration barriers in conducting compounds. The mean error of r²SCAN was 1.56 eV for 3 loosely measured activation energies of guests in films of TiN (205% of their size, with all of ours too high). Such measurements disagree widely, and a film may have open gaps between its grains."], "members": [{"member": "(101)[010] symmetric tilt boundary", "r²SCAN": 0.52, "PBEsol": 0.5, "RPBE": 0.46}, {"member": "(112)[1-10] symmetric tilt boundary", "note": "For C as an interstitial, at the boundary: its lowest form also has Cu of the clean cell over 0.7 Å from any site, as when the guest pushes an atom aside or takes its place. The relaxed hops of its routes don't pass that form, so its barriers assume equilibrium between the forms, and leaving it may take more. ", "r²SCAN": 0.4, "PBEsol": 0.35, "RPBE": 0.33}, {"member": "Σ5 (310)[001] symmetric tilt boundary", "note": "For C as an interstitial, at the boundary: its lowest form also has Al of the clean cell over 0.7 Å from any site, as when the guest pushes an atom aside or takes its place. ", "r²SCAN": -0.52, "PBEsol": -0.49, "RPBE": -0.47}, {"member": "(211) twin boundary", "r²SCAN": -0.06, "PBEsol": -0.08, "RPBE": -0.17}], "agreement": {"margin": 0.05, "all methods": {"on_each_member's_sign": {"agree": 4, "disagree": 0}, "on_each_pair's_order": {"agree": 6, "disagree": 0}}, "PBEsol against r²SCAN": {"on_each_member's_sign": {"agree": 4, "disagree": 0}, "on_each_pair's_order": {"agree": 6, "disagree": 0}, "mean_difference": -0.015, "mean_absolute_difference_as_percent_of_the_mean_size": 8.0, "mean_absolute_difference_in_changes_between_members_as_percent_of_their_mean_size": 6.7}, "RPBE against r²SCAN": {"on_each_member's_sign": {"agree": 4, "disagree": 0}, "on_each_pair's_order": {"agree": 6, "disagree": 0}, "mean_difference": -0.0475, "mean_absolute_difference_as_percent_of_the_mean_size": 19.3, "mean_absolute_difference_in_changes_between_members_as_percent_of_their_mean_size": 13.7}}}]}